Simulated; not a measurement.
{"formula": "RbAgCdTe2", "space_group": "I-4m2", "property": "band gap", "method": {"name": "HSE06, without phonons or spin–orbit coupling, but for the values that name the coupling", "program": "dft", "known_error": "In our tests on 80 compounds of Cu or Ag, HSE06 missed the measured gap by 0.35 eV on average, and was usually too narrow."}, "notes": ["HSE06's band edges were sought on its k-mesh, at points where the ground state's bands lie at or near their edges, and where its own levels pointed to a narrower gap. So a place that symmetry doesn't fix is usually taken from those bands, and is only rough.", "The change that spin–orbit coupling makes to the gap is from HSE06 made self-consistent with it.", "Coordinates of k are in the reciprocal axes of the conventional cell."], "values": {"band_gap_eV": 1.73, "gap_type": "indirect", "valence_top_at": "near k = (0.14, 0, 1)", "conduction_bottom_at": "Γ", "least_direct_gap_eV": 1.8, "least_direct_gap_at": "Γ", "band_gap_with_spin_orbit_eV": 1.49, "least_direct_gap_with_spin_orbit_eV": 1.55}, "structure": {"cell": {"a": 4.521, "c": 15.458}, "sites": [["Rb", "2a", 0, 0, 0], ["Ag", "2c", 0, 0.5, 0.25], ["Cd", "2d", 0, 0.5, 0.75], ["Te", "4e", 0, 0, 0.3667]], "relaxed_in": "r²SCAN+rVV10", "starting_structure": "a guess, made by putting other elements into another crystal's structure, and relaxing or resizing it with learned potentials"}, "ground_state": {"method": "r²SCAN+rVV10", "program": "dft", "energy_above_hull_meV_per_atom": 0, "band_gap_eV": 1.35, "band_gap_with_spin_orbit_eV": 1.15, "magnetic_order": "none"}, "run_times": {"this_property": ["HSE06 single point with band energies, 3 runs (5 atoms): from 9 s (32 k-points, bands at 1 k-point) to 18 s (147 k-points, bands at 3 k-points) on 16 vCPUs, summing to 39 s.", "HSE06+SOC single point with band energies (5 atoms, 32 k-points, bands at 1 k-point): 31 s on 16 vCPUs (AMD EPYC).", "Together these used 19 vCPU-minutes."]}}